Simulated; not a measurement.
{"property": "ideal biaxial strength", "host": "ZrN", "host_structure": "rock-salt", "load": "biaxial tension in (1 1 0)", "series": ["Ideal strengths of rock-salt ZrN", "The ideal strength of rock-salt crystals in biaxial tension in (1 1 0)"], "definition": "The crystal is stretched equally along x and y, in (1 1 0), as in a strained film. It is free along the normal, and its atoms relax. The stress is the mean of xx and yy. The x axis is along [0 0 1]. The ideal strength is the first peak of the true stress against the engineering strain, along a path that keeps the cell's periodicity and the symmetry that the load leaves. It is an upper bound for a crystal with no defects, and real ones usually fail far below it.", "method": "r²SCAN, PBEsol and RPBE each relaxed the crystal and followed its own path, in VASP 6.6.1 (a patched build), in a cell of 2 atoms with 5,832 k-points and Methfessel–Paxton smearing of 0.2 eV. All values are from plane waves to 600 eV and the PAW datasets Zr_sv_GW and N_GW_new. Stresses were corrected for the basis's Pulay stress. An optimiser of ours relaxed whatever the load's symmetry leaves free, until what was left should change the stress by about 1% or 0.02 GPa, though a point, even the peak, can be some 6% high where the crystal is about to give way. The highest point was then nudged, within that symmetry, and relaxed again more tightly. A fall of under 2% or 0.12 GPa isn't counted as a peak. The peak is the highest calculated point, so its strain can be off by half a step, and its stress can be about 2% low. The runs had no spin, and at the highest stress a start from parallel moments found no lower state. r²SCAN's path was tested near its highest stress, and further back if it was unstable there. The test took the phonons by finite displacements (Phonopy), at the 16 wavevectors of a supercell of 32 atoms with 216 k-points, and long waves in every direction from the elastic constants under that stress. It misses instabilities at other wavevectors, and any that has healed by that strain. Wavevectors are in the conventional cell's reciprocal vectors. A long wave's stiffness isn't given where a phonon at Γ is imaginary. There is no spin–orbit coupling, zero-point motion or temperature.", "known_errors": "Values of this sort haven't been checked against measurements. In a sample of cases, a finer k-mesh with less smearing moved most peaks by under 1%, but several metals' by up to 7%. Where a curve pauses, the mesh can also decide whether that pause counts as the first peak, and so change the value severalfold. Single points in a second code, our DFT code, on the same structures gave most peak stresses within 2%, and all over 1 GPa within 6%. A metal's first slope is less certain than its peak. ", "peak_stress_GPa": {"r2SCAN": 51.5, "PBEsol": 52.1, "RPBE": 45.7}, "agreement": "The methods span 6.4 GPa, or 13% of their mean size.", "strain_at_the_peak_percent": {"r2SCAN": 26.0, "PBEsol": 24.0, "RPBE": 24.0}, "how_the_path_ends": {"r2SCAN, PBEsol and RPBE": "The stress passes through a smooth peak."}, "earlier_instability": "In r²SCAN the path becomes unstable at about 9.8% strain and 36.2 GPa, which is 70% of its highest stress, by a soft phonon at q = (0, 0.5, -0.5). Beyond that the crystal would leave this path. It may fail there, or turn into a less symmetric form that carries more, which wasn't followed.", "peak_stress_over_modulus_under_this_load_r2SCAN": 0.102, "unstrained_crystal": {"space_group": "Fm-3m (225)", "conventional_cell_to_which_the_indices_refer": {"r2SCAN": {"a_ang": 4.586}, "PBEsol": {"a_ang": 4.553}, "RPBE": {"a_ang": 4.619}}, "modulus_under_this_load_from_the_elastic_constants_r2SCAN_GPa": 505, "the_same_from_a_parabola_through_the_path's_first_three_points_r2SCAN_GPa": 502, "structure_r2SCAN": {"cell_ang": [[2.293, -1.621, 1.621], [2.293, 1.621, 1.621], [0.0, 0.0, 3.243]], "atoms_ang": ["Zr 0.000 0.000 0.000", "N 2.293 0.000 3.243"]}}, "path_r2SCAN": {"columns": ["strain_percent", "stress_GPa", "energy_meV_per_atom", "volume_change_percent", "strain_along_z_percent", "the_Zr–N_bond_that_stretches_most_ang"], "rows": ["0.0 | 0.0 | 0.0 | 0.0 | 0.0 | 2.293", "0.8 | 3.91 | 2.4 | 1.0 | -0.6 | 2.311", "2.0 | 9.34 | 14.4 | 2.6 | -1.4 | 2.339", "4.0 | 17.8 | 55.7 | 5.4 | -2.5 | 2.385", "6.0 | 25.3 | 122.0 | 8.5 | -3.5 | 2.431", "8.0 | 31.5 | 210.1 | 11.6 | -4.3 | 2.476", "10.0 | 36.7 | 317.0 | 14.8 | -5.1 | 2.522", "12.0 | 41.0 | 439.8 | 18.1 | -5.8 | 2.568", "14.0 | 44.4 | 576.3 | 21.6 | -6.4 | 2.614", "16.0 | 47.0 | 723.9 | 25.0 | -7.1 | 2.66", "18.0 | 48.9 | 880.5 | 28.6 | -7.7 | 2.706", "20.0 | 50.1 | 1044.0 | 32.2 | -8.2 | 2.752", "22.0 | 50.7 | 1211.7 | 35.5 | -9.0 | 2.797", "24.0 | 51.2 | 1383.1 | 39.3 | -9.4 | 2.843", "26.0 | 51.5 | 1558.0 | 43.2 | -9.8 | 2.889", "28.0 | 51.1 | 1734.5 | 46.8 | -10.4 | 2.935", "30.0 | 50.5 | 1910.4 | 50.0 | -11.3 | 2.981"]}, "tests_of_stability_r2SCAN": {"columns": ["strain_percent", "lowest_phonon", "stiffness_of_the_softest_long_wave_GPa"], "rows": ["8.0 | 1.56 THz at q = (0, 0.5, -0.5) | 78.3", "10.0 | 0.49i THz at q = (0, 0.5, -0.5) | 51.6", "12.0 | 2.54i THz at q = (0.5, 0.5, 0) | 27.8", "20.0 | 7.42i THz at q = (0.5, 0.5, 0) | –"]}, "path_PBEsol_strain_percent_and_stress_GPa": "0.0 0.01; 0.8 3.98; 2.0 9.49; 4.0 18.1; 6.0 25.7; 8.0 32.0; 10.0 37.3; 12.0 41.6; 14.0 45.1; 16.0 47.8; 18.0 49.7; 20.0 51.0; 22.0 51.8; 24.0 52.1; 26.0 51.9; 28.0 50.9", "path_RPBE_strain_percent_and_stress_GPa": "0.0 0.0; 0.8 3.53; 2.0 8.44; 4.0 16.0; 6.0 22.8; 8.0 28.4; 10.0 33.0; 12.0 36.8; 14.0 39.8; 16.0 42.1; 18.0 43.8; 20.0 44.8; 22.0 45.4; 24.0 45.7; 26.0 45.6; 28.0 44.9; 30.0 44.1", "at_the_highest_stress_r2SCAN": {"space_group": "Immm (71)", "stresses_xx_yy_zz_yz_xz_xy_GPa_tension_positive": [38.4, 64.7, 0.0, 0.0, 0.0, 0.0], "bonds_in_the_cell_with_their_lengths_unstrained_and_here_ang": ["2 Zr–N: 2.29 to 2.89", "4 Zr–N: 2.29 to 2.51"], "structure": {"cell_ang": [[2.889, -2.043, 1.462], [2.889, 2.043, 1.462], [0.0, 0.0, 2.924]], "atoms_ang": ["Zr 0.000 0.000 0.000", "N 2.889 0.000 2.924"]}}, "run_times": ["r²SCAN relaxation of the crystal, in VASP (2 atoms): 193 s on 16 vCPUs (AMD EPYC).", "r²SCAN relaxations along the path, in VASP, 2 runs (2 atoms): 206 to 1,264 s each on 16 vCPUs (Intel Xeon).", "r²SCAN single point at the peak, and a trial of moments, in VASP (2 atoms): 209 s on 16 vCPUs (AMD EPYC).", "r²SCAN phonons and stiffness of the unstrained crystal, in VASP (32 atoms): 1,596 s on 32 vCPUs (AMD EPYC).", "r²SCAN phonons and stiffness of the strained crystal, in VASP, 4 runs (32 atoms): 2,155 to 4,310 s each on 32 vCPUs (AMD EPYC, Intel Xeon).", "PBEsol relaxation of the crystal, in VASP (2 atoms): 30 s on 16 vCPUs (AMD EPYC).", "PBEsol relaxations along the path, in VASP (2 atoms): 579 s on 16 vCPUs (AMD EPYC).", "RPBE relaxation of the crystal, in VASP (2 atoms): 33 s on 16 vCPUs (AMD EPYC).", "RPBE relaxations along the path, in VASP (2 atoms): 618 s on 16 vCPUs (AMD EPYC)."]}